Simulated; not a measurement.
{"material": "amorphous As₃₁Se₆₉", "family": "chalcogenide glasses", "design": {"Ge": 0, "As": 31, "Sb": 0, "Si": 0, "Ga": 0, "chalcogens": {"Se": 100}}, "nominal_atomic_percent": {"As": 31, "Se": 69.0}, "method": "One small cell of this glass, which a learned potential quenched from the melt. r²SCAN-D3 in the DFT code relaxed the atoms without spin, in a cell whose volume the potential had set, and HSE06 was run on the result. A gap lies between a cell's highest filled and lowest empty levels at Γ. The gap without tail states leaves about four orbitals per hundred atoms out of each band. The formation energy is from the elements' crystals, with no correction. The quench is many orders of magnitude faster than any real melt's, and the glass has no hydrogen or pores, so a deposited film may be denser or lighter. This composition may crystallise or unmix when it is really melted. In tests r²SCAN-D3 lowered the potential's resting cells by 20 to 75 meV/atom, so the potential's structures are approximate.", "check_against_measurements": "None of these values has been checked against measurements.", "atoms_in_the_cell": {"As": 24, "Se": 54}, "shows_crystalline_order": false, "formation_energy_ev_per_atom": -0.004, "r2scan_gap_ev": 1.436, "r2scan_gap_without_tail_states_ev": 1.692, "hse06_gap_ev": 1.973, "hse06_gap_without_tail_states_ev": 2.222, "relaxation": {"converged": true, "steps": 22, "energy_change_ev": -2.63, "largest_force_left_ev_per_angstrom": 0.053}, "structure_from_the_learned_potential": {"cubic_cell_side_angstrom": 13.354, "positions_angstrom": {"As": [[4.638, 6.433, 2.027], [6.624, 9.071, 7.452], [5.456, 11.877, 3.57], [12.722, 10.681, 0.218], [8.551, 9.79, 13.04], [6.793, 3.625, 4.439], [13.319, 7.363, 13.248], [10.308, 6.217, 7.226], [12.231, 10.986, 3.72], [4.9, 3.542, 7.921], [4.849, 3.072, 11.674], [10.246, 0.577, 3.724], [1.926, 12.757, 4.16], [10.252, 12.721, 11.881], [10.275, 4.019, 2.954], [11.986, 4.103, 12.639], [11.324, 3.559, 9.032], [9.137, 0.695, 8.981], [12.809, 7.999, 5.695], [1.635, 2.85, 7.85], [7.794, 7.093, 4.686], [4.045, 0.291, 0.641], [10.04, 6.784, 12.066], [1.463, 12.312, 11.621]], "Se": [[11.083, 7.832, 0.62], [4.335, 11.275, 0.221], [3.994, 12.602, 5.357], [2.829, 4.46, 6.556], [7.434, 9.443, 1.834], [6.253, 3.736, 0.212], [10.985, 1.558, 7.669], [11.057, 8.984, 4.363], [11.926, 12.281, 5.818], [1.316, 2.463, 11.513], [6.641, 9.171, 5.049], [0.275, 0.687, 10.379], [8.092, 12.13, 12.799], [0.552, 12.785, 0.457], [6.511, 3.374, 10.0], [5.804, 5.751, 5.071], [6.289, 6.993, 12.198], [9.317, 2.006, 2.018], [9.02, 11.792, 6.346], [12.556, 9.106, 7.871], [4.131, 7.232, 13.132], [10.014, 11.881, 9.628], [9.62, 4.631, 13.042], [2.09, 1.734, 3.478], [2.917, 7.596, 4.931], [9.218, 4.71, 8.757], [9.091, 4.055, 5.057], [0.966, 9.172, 1.256], [10.397, 11.916, 2.438], [4.43, 4.04, 1.658], [0.754, 13.127, 6.245], [5.804, 0.554, 2.283], [13.353, 5.21, 0.999], [12.089, 5.946, 11.02], [10.521, 8.231, 8.626], [1.354, 9.372, 5.054], [12.266, 3.286, 4.173], [7.951, 7.178, 2.231], [5.193, 0.697, 11.923], [6.784, 9.165, 11.469], [6.317, 2.3, 6.419], [9.636, 1.599, 11.177], [2.384, 6.476, 2.92], [3.799, 10.534, 2.37], [8.147, 13.335, 4.862], [13.328, 10.463, 11.23], [6.556, 11.498, 7.754], [13.255, 1.851, 2.616], [1.509, 4.169, 9.923], [4.258, 8.563, 7.638], [3.606, 1.572, 8.412], [3.878, 9.64, 9.694], [4.619, 11.783, 9.179], [12.387, 5.007, 7.402]]}}, "structure_relaxed_by_dft": {"cubic_cell_side_angstrom": 13.354, "positions_angstrom": {"As": [[4.651, 6.328, 1.739], [6.517, 9.145, 7.715], [5.428, 11.993, 3.487], [12.761, 10.807, 0.212], [8.261, 9.568, 13.257], [7.36, 3.815, 3.921], [0.096, 7.545, 12.98], [10.519, 6.584, 7.194], [12.376, 11.167, 4.133], [4.641, 3.005, 7.795], [4.83, 2.779, 11.562], [10.719, 0.963, 3.941], [1.857, 13.034, 4.347], [10.203, 12.642, 11.844], [10.838, 4.348, 2.834], [11.914, 4.337, 12.402], [10.707, 3.763, 9.022], [8.863, 0.59, 8.958], [12.923, 7.943, 5.516], [1.373, 2.927, 8.601], [7.667, 7.273, 5.078], [4.233, 0.078, 0.233], [10.069, 7.055, 11.552], [1.504, 12.424, 11.469]], "Se": [[11.189, 8.314, 13.319], [4.485, 11.025, 0.188], [4.005, 12.688, 5.34], [2.817, 4.603, 7.603], [6.845, 9.172, 1.853], [6.35, 3.609, 13.275], [10.439, 1.864, 7.613], [11.116, 9.183, 4.497], [11.96, 12.461, 6.138], [1.145, 2.154, 12.125], [6.22, 9.158, 5.284], [13.29, 0.774, 10.627], [8.094, 11.936, 12.949], [0.969, 12.706, 0.454], [6.159, 3.44, 9.672], [5.989, 5.404, 5.131], [6.188, 6.892, 11.925], [9.913, 2.206, 2.028], [8.638, 12.27, 6.584], [13.159, 8.893, 7.733], [4.011, 6.849, 12.829], [10.105, 11.962, 9.5], [9.622, 5.053, 12.855], [2.355, 1.906, 3.53], [2.915, 7.134, 4.856], [8.899, 5.425, 8.516], [9.457, 4.688, 4.793], [0.748, 9.135, 1.374], [10.721, 12.264, 2.715], [4.696, 3.893, 1.562], [0.847, 13.254, 6.544], [5.81, 0.516, 2.057], [0.014, 5.372, 0.721], [12.094, 6.078, 10.706], [11.05, 8.44, 8.699], [1.625, 9.082, 4.93], [12.637, 3.577, 4.247], [8.19, 7.381, 2.718], [5.559, 0.464, 11.631], [6.653, 9.16, 11.506], [7.045, 2.097, 5.607], [9.398, 1.467, 11.358], [2.487, 6.073, 2.796], [3.612, 10.849, 2.344], [8.304, 0.23, 4.713], [0.073, 10.484, 11.234], [5.426, 11.155, 8.435], [0.295, 2.247, 2.514], [1.544, 4.05, 10.73], [4.742, 7.507, 8.122], [3.215, 1.354, 8.797], [3.376, 8.629, 9.652], [3.145, 10.557, 8.377], [12.205, 4.818, 7.416]]}}, "run_times": ["a learned potential's quench at 0.5 K/ps in LAMMPS, 4 melts to a run, 4 runs (400 atoms): 4,259 to 4,380 s each on 4 vCPUs (Intel Xeon).", "a learned potential's quench of 6 small cells in LAMMPS (78 atoms): 221 s on 4 vCPUs (AMD EPYC).", "r²SCAN-D3 relaxation, 6 runs (77 to 83 atoms): 94 to 315 s each on 16 vCPUs (AMD EPYC, Intel Xeon).", "r²SCAN-D3 single point, 6 runs (77 to 83 atoms): 9 to 19 s each on 16 vCPUs (AMD EPYC, Intel Xeon).", "HSE06 single point, 6 runs (77 to 83 atoms): 28 to 68 s each on 16 vCPUs (AMD EPYC, Intel Xeon)."]}